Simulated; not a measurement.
{"property": "wetting of a surface by a metal: the energies of its first pseudomorphic layers", "metal": "Os", "substrate": "Al(111)", "series": ["Whole layers on Al(111), by the metal", "Whole layers of Os, by the substrate"], "slab": "The slab was cut from the bulk crystal, and its lowest 2 atoms are held. Its cell has 8 atoms.", "method": "Plane-wave PAW DFT, with a dipole correction, a 17×17 k-mesh and 0.15 eV of Gaussian smearing, from which the energies are extrapolated to none. r²SCAN+rVV10 (cutoff 570 eV) chose the structures. PBEsol (420 eV), rev-vdW-DF2 (420 eV) and RPBE (420 eV) relaxed those again wherever they give a value, with no wider search. Each of these has its own lattice constant. In the DFT code each final energy had a search for lower electronic states with collinear spins, which doesn't try every magnetic order. There is no spin–orbit, zero-point or thermal term, and no vibrations were calculated. The free atom is in each method's lowest state, which needn't be the real atom's.", "search": "Each layer has one atom in the face's smallest cell. It was relaxed from each deep hollow of the best stack so far. Each method then relaxed the best again from a shifted start with no symmetry, while the other places may be saddles. The buried layer began as the first, with its atom and the substrate's top one swapped. The face's smallest cell allows nothing with a longer period, such as a slightly denser or looser layer, a dislocation, a ripple, or an alloy or antiferromagnetic order within a layer, any of which could lie lower. The clean face is unreconstructed too, which favours wetting where the real one reconstructs.", "definitions": "A layer's energy is the best stack's with it less the best without it, for each atom, over the unstrained bulk metal. If the first is negative, a whole layer is lower than large islands on this bare surface, so the metal wets it in equilibrium. If it's positive, this pseudomorphic layer alone doesn't wet.", "known_errors": "This method missed our own mark against measurements. In r²SCAN+rVV10 the first layer's sign gave the observed growth in 29 of 35 pairs, and wrongly said 'wets' in 1 and 'does not wet' in 5, while guessing that metals alone are wetted gets 29. Most of the latter misses are cobalt's. Real growth needn't be in equilibrium, and no nitride or carbide was among those pairs. On twelve of their own faces, metals' layers, which should be zero, were within 0.04 eV of it (about 1% of their cohesive energies). The smallest cell can hold a layer that isn't stable. Growing a stack layer by layer can miss a lower one. ", "layers'_energies_over_the_bulk_metal_eV": {"layer 1": {"r²SCAN+rVV10": 0.84, "PBEsol": 0.87, "rev-vdW-DF2": 0.83, "RPBE": 0.69}, "layer 2": {"r²SCAN+rVV10": 0.31, "PBEsol": 0.31, "rev-vdW-DF2": 0.32, "RPBE": 0.31}, "layer 3": {"r²SCAN+rVV10": -0.16, "PBEsol": -0.13, "rev-vdW-DF2": -0.12, "RPBE": -0.12}}, "agreement_on_the_sign": {"layer 1": "all 4 methods agree", "layer 2": "all 4 methods agree", "layer 3": "all 4 methods agree"}, "first_layer's_change_of_the_surface_energy_J_per_m2": {"r²SCAN+rVV10": 1.95, "PBEsol": 1.99, "rev-vdW-DF2": 1.88, "RPBE": 1.53}, "first_layer's_binding_against_free_atoms_eV": {"r²SCAN+rVV10": 7.72, "PBEsol": 8.59, "rev-vdW-DF2": 7.88, "RPBE": 6.91}, "first_layer_buried_under_the_substrate's_top_layer_over_lying_on_it_eV": {"r²SCAN+rVV10": -1.19, "PBEsol": -1.18, "rev-vdW-DF2": -1.16, "RPBE": -1.02}, "free_atom's_unpaired_electrons": {"r²SCAN+rVV10": 4.0, "PBEsol": 4.0, "rev-vdW-DF2": 4.0, "RPBE": 4.0}, "bulk_metal_cohesive_energy_eV": {"r²SCAN+rVV10": 8.56, "PBEsol": 9.46, "rev-vdW-DF2": 8.71, "RPBE": 7.59}, "in_r²SCAN+rVV10": {"surface_cell_ang": [[2.821, 0.0], [1.41, 2.443]], "bulk_metal": "hcp, with a = 2.731 Å and c = 4.309 Å", "principal_strains_of_the_layers_percent": {"against its own hcp (0001)": [3.3, 3.3]}, "clean_slab": {"work_function_eV": 4.18}, "with 1 layer": {"neighbours_beneath_from_the_first_layer_up": ["3 Al at 2.51 Å, and straight above Al at a depth of 6.51 Å"], "top_layer's_other_places_over_this_one_eV": {"3 Al at 2.50 Å, and straight above Al at a depth of 4.23 Å": 0.1}, "Hirshfeld_moments_from_the_first_layer_up_muB": [0.0], "top_layer's_d_band_centre_within_-10_to_8_eV_of_the_Fermi_level_eV": -1.16, "work_function_eV": 5.36, "atoms_ang": ["Al 1.410 0.814 2.000", "Al 2.821 1.629 4.303", "Al 0.000 0.000 6.605", "Al 1.410 0.814 8.915", "Al 2.821 1.628 11.220", "Al 0.000 -0.001 13.533", "Al 1.410 0.813 15.825", "Al 2.821 1.627 18.137", "Os 4.232 2.441 20.044"]}, "with 2 layers": {"neighbours_beneath_from_the_first_layer_up": ["3 Al at 2.64 Å, and straight above Al at a depth of 6.67 Å", "3 Os at 2.58 Å, and straight above Al at a depth of 4.08 Å"], "top_layer's_other_places_over_this_one_eV": {"3 Os at 2.59 Å, and straight above Al at a depth of 6.40 Å": 0.07}, "Hirshfeld_moments_from_the_first_layer_up_muB": [0.0, 0.0], "top_layer's_d_band_centre_within_-10_to_8_eV_of_the_Fermi_level_eV": -1.71, "work_function_eV": 5.29, "atoms_ang": ["Al 1.410 0.814 2.000", "Al 2.821 1.629 4.303", "Al 0.000 -0.001 6.606", "Al 1.410 0.813 8.920", "Al 2.821 1.627 11.224", "Al 0.000 -0.003 13.538", "Al 1.410 0.811 15.830", "Al 2.821 1.625 18.134", "Os 4.232 2.440 20.210", "Os 7.052 4.068 22.217"]}, "with 3 layers": {"neighbours_beneath_from_the_first_layer_up": ["3 Al at 2.63 Å, and straight above Al at a depth of 6.66 Å", "3 Os at 2.66 Å, and straight above Al at a depth of 4.16 Å", "3 Os at 2.60 Å, and straight above Os at a depth of 4.12 Å"], "top_layer's_other_places_over_this_one_eV": {"3 Os at 2.62 Å, and straight above Al at a depth of 8.55 Å": 0.39}, "Hirshfeld_moments_from_the_first_layer_up_muB": [0.0, 0.0, 0.0], "top_layer's_d_band_centre_within_-10_to_8_eV_of_the_Fermi_level_eV": -1.71, "work_function_eV": 5.47, "atoms_ang": ["Al 1.410 0.814 2.000", "Al 2.821 1.629 4.303", "Al 0.000 0.002 6.605", "Al 1.410 0.817 8.917", "Al 2.821 1.632 11.219", "Al 0.000 0.004 13.535", "Al 1.410 0.819 15.832", "Al 2.821 1.634 18.128", "Os 4.232 2.448 20.192", "Os 7.052 4.077 22.292", "Os 8.463 4.891 24.315"]}, "with the buried layer": {"top_atoms_ang": ["Al 0.000 0.000 13.520", "Al 1.410 0.815 15.840", "Os 2.821 1.629 17.821", "Al 5.642 3.258 19.820"]}}, "run_times": ["r²SCAN+rVV10 relaxation of a bulk metal in the DFT code, 2 runs (1 to 2 atoms): 7 to 18 s each on 8 vCPUs (AMD EPYC).", "r²SCAN+rVV10 relaxation of a clean slab (8 atoms): 24 s on 16 vCPUs (AMD EPYC).", "r²SCAN+rVV10 relaxation of whole layers, with the search for lower states, in the DFT code, 8 runs (9 to 11 atoms): 92 to 235 s each on 8 vCPUs (AMD EPYC, Intel Xeon).", "r²SCAN+rVV10 relaxation of whole layers from a shifted start, with no symmetry, in the DFT code, 4 runs (9 to 11 atoms): 52 to 157 s each on 8 vCPUs (AMD EPYC).", "PBEsol relaxation of a bulk metal in the DFT code, 2 runs (1 to 2 atoms): 5 to 9 s each on 8 vCPUs (AMD EPYC).", "PBEsol relaxation of a clean slab (8 atoms): 3 s on 16 vCPUs (AMD EPYC).", "PBEsol relaxation of whole layers, with the search for lower states, in the DFT code, 4 runs (9 to 11 atoms): 63 to 90 s each on 8 vCPUs (AMD EPYC, Intel Xeon).", "PBEsol relaxation of whole layers from a shifted start, with no symmetry, in the DFT code, 4 runs (9 to 11 atoms): 27 to 38 s each on 8 vCPUs (AMD EPYC).", "rev-vdW-DF2 relaxation of a bulk metal in the DFT code, 2 runs (1 to 2 atoms): 6 to 17 s each on 8 vCPUs (AMD EPYC).", "rev-vdW-DF2 relaxation of a clean slab (8 atoms): 5 s on 16 vCPUs (AMD EPYC).", "rev-vdW-DF2 relaxation of whole layers, with the search for lower states, in the DFT code, 4 runs (9 to 11 atoms): 43 to 170 s each on 8 vCPUs (AMD EPYC, Intel Xeon).", "rev-vdW-DF2 relaxation of whole layers from a shifted start, with no symmetry, in the DFT code, 4 runs (9 to 11 atoms): 30 to 97 s each on 8 vCPUs (AMD EPYC).", "RPBE relaxation of a bulk metal in the DFT code, 2 runs (1 to 2 atoms): 6 to 9 s each on 8 vCPUs (AMD EPYC).", "RPBE relaxation of a clean slab (8 atoms): 4 s on 16 vCPUs (AMD EPYC).", "RPBE relaxation of whole layers, with the search for lower states, in the DFT code, 4 runs (9 to 11 atoms): 50 to 109 s each on 8 vCPUs (AMD EPYC).", "RPBE relaxation of whole layers from a shifted start, with no symmetry, in the DFT code, 4 runs (9 to 11 atoms): 32 to 55 s each on 8 vCPUs (AMD EPYC, Intel Xeon).", "r²SCAN+rVV10 single point of a clean slab, with the search for lower states, in the DFT code (8 atoms): 35 s on 16 vCPUs (AMD EPYC).", "r²SCAN+rVV10 states of a free atom in the DFT code (1 atoms): 363 s on 8 vCPUs (AMD EPYC).", "PBEsol single point of a clean slab, with the search for lower states, in the DFT code (8 atoms): 18 s on 16 vCPUs (AMD EPYC).", "PBEsol states of a free atom in the DFT code (1 atoms): 23 s on 8 vCPUs (AMD EPYC).", "rev-vdW-DF2 single point of a clean slab, with the search for lower states, in the DFT code (8 atoms): 20 s on 16 vCPUs (AMD EPYC).", "rev-vdW-DF2 states of a free atom in the DFT code (1 atoms): 43 s on 8 vCPUs (AMD EPYC).", "RPBE single point of a clean slab, with the search for lower states, in the DFT code (8 atoms): 19 s on 16 vCPUs (AMD EPYC).", "RPBE states of a free atom in the DFT code (1 atoms): 55 s on 8 vCPUs (AMD EPYC)."]}